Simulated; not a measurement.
{"series": "Core-level shifts of the host's atoms around a guest on a site of Zr next to Ta on a site of Hf in Hf₀.₅Zr₀.₅O₂ in hafnia's polar orthorhombic form, with Hf and Zr in alternate (001) planes", "what_changes": "the guest and the charge, and with them at times the shape or the kind of site", "about": "These values are gathered from the members' own records, and the series may have further members that aren't given here. A pair of members is compared in the methods that have both. The methods disagree on it if two put it in opposite orders, each by more than any stated margin, and it's otherwise too close to tell if one is within that margin. Signs are counted likewise. A percentage is null where the mean size is within the margin. Agreement between methods doesn't show that they're right.", "quantities": [{"quantity": "the O 1s shift of any O that is bonded to H, or else of the defect's own O, or else of the one whose bonds it changes most, or if our count of bonds finds none, of the one within 5.5 Å that has the largest initial-state shift, against its own site in the perfect crystal (or, if it's on none, the mean of the sites), in eV", "methods_and_checks": ["Each is a ΔSCF shift in VASP, with a whole core hole, on r²SCAN's structure in a cell of 144 sites, and is positive for a higher binding energy. A small v is a vacancy. This method missed its lab check: r²SCAN's shifts of hosts' atoms were a mean 56% off those measured for the same bonds at surfaces, at interfaces and in films, mostly too large at charged defects and too small at neutral ones, and its shifts of guests were 89% off. That of Si–H in silicon had the wrong sign, and no metal's line was checked."], "members": [{"member": "Al_Zr–Ta_Hf(-2)", "note": "The O is on or near a site of its own, 1.9 Å from the nearest part of the defect, and has 1 Al at 1.92 Å, 1 Ta at 1.98 Å and 1 Zr at 2.21 Å.", "r²SCAN": -0.06, "HSE06": -0.14, "PBEsol": 0.02}, {"member": "Al_Zr–Ta_Hf(0)", "note": "The O is on or near a site of its own, 1.9 Å from the nearest part of the defect, and has 1 Ta at 1.94 Å, 1 Zr at 2.06 Å and 1 Hf at 2.17 Å. Another O's initial-state shift in r²SCAN is the other way, +0.50 eV against this one's -0.09.", "r²SCAN": -0.14, "HSE06": -0.17, "PBEsol": -0.14}, {"member": "La_Zr–Ta_Hf(0)", "note": "The O is on or near a site of its own, 1.9 Å from the nearest part of the defect, and has 1 Ta at 1.93 Å, 1 Zr at 2.13 Å and 1 La at 2.25 Å. Another O's initial-state shift in r²SCAN is the other way, -0.32 eV against this one's +0.10.", "r²SCAN": 0.1, "HSE06": 0.11, "PBEsol": 0.1}], "agreement": {"margin": 0.1, "all methods": {"on_each_member's_sign": {"agree": 1, "disagree": 0, "too_close_to_tell": 2}, "on_each_pair's_order": {"agree": 1, "disagree": 0, "too_close_to_tell": 2}}, "HSE06 against r²SCAN": {"on_each_member's_sign": {"agree": 1, "disagree": 0, "too_close_to_tell": 2}, "on_each_pair's_order": {"agree": 2, "disagree": 0, "too_close_to_tell": 1}, "mean_difference": -0.0333, "mean_absolute_difference_as_percent_of_the_mean_size": 40.0, "mean_absolute_difference_in_changes_between_members_as_percent_of_their_mean_size": 37.5}, "PBEsol against r²SCAN": {"on_each_member's_sign": {"agree": 1, "disagree": 0, "too_close_to_tell": 2}, "on_each_pair's_order": {"agree": 1, "disagree": 0, "too_close_to_tell": 2}, "mean_difference": 0.0267, "mean_absolute_difference_as_percent_of_the_mean_size": 26.7, "mean_absolute_difference_in_changes_between_members_as_percent_of_their_mean_size": 33.3}}}]}